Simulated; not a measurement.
{"property": "local vibrational modes of a defect", "host": "monoclinic HfO₂", "formula": "HfO2", "defect": "an interstitial C", "symbol": "C_i", "charge": "+1", "space_group_of_the_host": "P2_1/c", "series": ["Local modes of an interstitial atom in monoclinic HfO₂", "Local modes of C_i in monoclinic HfO₂, by charge", "Local modes of C_i(+1) across hosts"], "method": "Every value is calculated by DFT, and not measured, in the plane-wave PAW program VASP 6.6.1, and is in the meta-GGA r²SCAN unless it's under another method's name. The cell has 96 sites, on the lattice of r²SCAN in our DFT code, with one mean-value k-point, a cutoff of 500 eV and the PAW files C_GW_new, Hf_sv_GW and O_GW_new. Its charge has a uniform background, and its forces no correction for that. Each run began with a rough one in PBEsol, from neutral atoms, whose mismatch in charge can set off a BRMIX warning there. The form and spin that it starts from were the lowest at this charge in HSE06, in a search of many sites, shapes and spins in our DFT code, in which this charge is stable for some Fermi levels. That leaves out states whose carrier spreads into the host's bands. Such a search misses a lower form in about 4% of cases. r²SCAN relaxed that start, and moved the light atom (C#1) by ±0.02 Å along three axes. The other force constants began as the perfect supercell's in r²SCAN, with guessed springs for new bonds. Those that a local mode needs were then calculated, by further moves along it, until at least 95% of it lay along calculated moves. That analysis is by our own code. To compare methods, the screened hybrid HSE06 and the GGAs PBEsol and RPBE were each set to relax the defect in that cell, and to move it there along the highest of those modes, up to three (only the highest of a degenerate set), allowing for a small change in their shape. All keep that one lattice. Each method's own would change its values. There is no dispersion term, spin–orbit coupling, temperature or zero-point expansion of the lattice.", "lab_check": "For modes of heavier atoms, r²SCAN passed a check against 45 measured lines in semiconductors, with none in an oxide. It found no mode for one. Its harmonic values of the rest were 2.0% off on average and 9% at worst, and its changes between defects in one host were 8% off, with the right sign in 269 of the 270 that were over 3%. HSE06 was about 2% off, and PBEsol and RPBE 3 to 4% too low. Over both H and heavier atoms, 45 isotope shifts were 4.6% off. Most of the measured lines were read in abstracts, reviews and tables, and no mode in a gap of the host's bands was among them.", "known_error": "In 95 defects in oxides, nitrides and other crystals with wide gaps, a cell of about twice this size changed local modes by 0.5% on average and 2.6% at most, but for one that relaxed otherwise. A 2×2×2 k-mesh changed those of about 120 defects by 0.2% on average and 3% at most. Harder PAW files at 950 eV changed 115 defects' modes by 0.5% on average and 7% at most. Moving every atom changed three defects' by at most 0.2%. A mode near a band's edge can count as local in one cell and not in another, and one can be missed if it's weakly localised, above all in a gap, or if it lies mostly on a displaced neighbour. Under 1,000 cm⁻¹ HSE06's values, which come from its forces, are now and then rough. ", "definitions": "A local mode here lies outside the perfect crystal's phonon bands (over 1% above their top, or in a gap and 2.5% clear of them), and has at least 30% of its kinetic energy on the light atoms and their neighbours. The defect's other atoms may have modes of their own, which are given apart, and only where they were calculated and lie over 2% above the bands. The point group is that of the atoms within about 3 Å of the defect, to 0.05 Å. Modes that it makes degenerate are given as one, at their mean, since the cell's shape and its k-points can split them, and can lower the point group too. Wavenumbers are harmonic unless they're called anharmonic, and are for each element's commonest isotope. Whether a mode shows in infrared absorption or Raman scattering isn't calculated. A light atom's force constants and own wavenumbers are with every other atom held, along its three principal axes, and aren't lines of a spectrum. Its quartiles are those of the wavenumbers among which its kinetic energy along that axis is shared once all atoms move. Inside the host's bands these are rough, since they rest mostly on the perfect crystal's force constants, and are no sharp lines. A small v is a vacancy.", "notes": ["In the search this charge was stable over less than 0.15 eV of Fermi levels in HSE06, so it may not occur in equilibrium."], "structure_in_r²SCAN": {"shape": "One C lies between the sites, with 2 O at 1.42 to 1.43 Å and 2 Hf at 2.33 to 2.39 Å.", "point_group": "C1", "atoms_Å": {"C#1": "0.000 0.000 0.000", "O#2": "0.125 -0.840 -1.142", "O#3": "0.495 1.296 -0.341", "Hf#4": "-1.328 -0.351 1.879", "Hf#5": "2.116 0.005 -1.118"}, "largest_force_left_eV/Å": 0.005}, "electrons_in_r²SCAN": {"net_spin_μB": 1, "moments_in_the_atoms'_spheres_μB": {"C#1": 0.4, "O#2": 0.06, "O#3": 0.07, "Hf#5": 0.09}, "least_gap_within_one_spin_at_the_k_point_eV": 2.55, "energies_of_other_net_spins_above_it_unrelaxed_eV": {"3 μB": 4.39}}, "top_of_the_host's_phonon_bands_in_r²SCAN": "820 cm⁻¹, from the force constants of a perfect cell of 144 sites. Those lack the long-range field of the longest longitudinal optical waves, which may lie higher, or in a gap. Without that field a gap among the optical bands can also close, and a mode in it then isn't listed.", "local_modes": [{"r²SCAN_wavenumber_cm⁻¹": 1013, "degeneracy": 1, "lies": "23% above the host's phonon bands", "shares_of_its_kinetic_energy": {"C#1": 0.7, "O#2": 0.17, "O#3": 0.13}, "moves_for_a_longest_of_1": {"C#1": "-0.40 -0.21 0.89", "O#2": "0.04 -0.12 -0.40", "O#3": "0.07 0.31 -0.19"}, "changes_of_bonds_with_those_moves": {"C#1–O#2": 1.03, "C#1–O#3": 0.89, "C#1–Hf#4": -0.99, "C#1–Hf#5": 0.78}, "isotopes_in_r²SCAN": [{"change": "¹³C in place of ¹²C at C#1", "wavenumber_cm⁻¹": 986, "shift_cm⁻¹": -27.3}], "by_method_cm⁻¹": {"r²SCAN": 1013, "HSE06": 1059, "PBEsol": 1009, "RPBE": 995}, "methods'_range_as_%_of_their_mean": 6.2}, {"r²SCAN_wavenumber_cm⁻¹": 876, "degeneracy": 1, "lies": "7% above the host's phonon bands", "motion": "C#1 moves to and fro between O#2 and O#3, lengthening one distance as it shortens the other: an asymmetric stretch.", "shares_of_its_kinetic_energy": {"C#1": 0.57, "O#3": 0.17, "O#2": 0.12}, "moves_for_a_longest_of_1": {"C#1": "-0.10 -0.96 -0.27", "O#2": "0.02 0.27 0.30", "O#3": "0.03 0.47 -0.08"}, "changes_of_bonds_with_those_moves": {"C#1–O#2": -1.17, "C#1–O#3": 1.29}, "isotopes_in_r²SCAN": [{"change": "¹³C in place of ¹²C at C#1", "wavenumber_cm⁻¹": 857, "shift_cm⁻¹": -19.1}], "by_method_cm⁻¹": {"r²SCAN": 876, "HSE06": 946, "PBEsol": 898, "RPBE": 864}, "methods'_range_as_%_of_their_mean": 9.2}], "light_atoms_in_r²SCAN": [{"atom": "C#1", "neighbours_Å": {"O#2": 1.423, "O#3": 1.429, "Hf#4": 2.327, "Hf#5": 2.393}, "principal_axes": [{"axis": "0.43 0.19 -0.88", "force_constant_eV/Å²": 34.3, "own_wavenumber_cm⁻¹": 882, "quartiles_cm⁻¹": [590, 1010, 1010]}, {"axis": "-0.07 -0.97 -0.24", "force_constant_eV/Å²": 23.5, "own_wavenumber_cm⁻¹": 730, "quartiles_cm⁻¹": [410, 880, 880]}, {"axis": "0.90 -0.16 0.40", "force_constant_eV/Å²": 8.45, "own_wavenumber_cm⁻¹": 438, "quartiles_cm⁻¹": [310, 420, 510]}]}], "bonds_by_method_Å": {"mean from C#1 to O#2 and O#3": {"r²SCAN": 1.426, "HSE06": 1.411, "PBEsol": 1.417, "RPBE": 1.43}}, "host_crystal": {"primitive_cell_Å": ["5.1136 0.0000 -0.0068", "0.0000 5.1816 0.0000", "-0.8647 0.0000 5.2237"], "supercell_matrices": {"96 sites": [[0, 0, -2], [2, 0, 1], [-1, -2, 0]]}}, "run_times": ["r²SCAN relaxation, force constants and local modes, in VASP, in the small cell (97 atoms): 2,683 s on 32 vCPUs (AMD EPYC).", "HSE06 relaxation and displacements, in VASP, in the small cell (97 atoms): 8,368 s on 32 vCPUs (Intel Xeon).", "PBEsol relaxation and displacements, in VASP, in the small cell (97 atoms): 1,207 s on 32 vCPUs (AMD EPYC).", "RPBE relaxation and displacements, in VASP, in the small cell (97 atoms): 1,624 s on 32 vCPUs (AMD EPYC).", "r²SCAN single point at another spin, in VASP, in the small cell (97 atoms): 170 s on 32 vCPUs (AMD EPYC)."]}